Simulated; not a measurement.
{"material": "amorphous Si₇₀Al₁₆La₁₄ oxynitride with 40% N", "family": "silicate, aluminate and oxynitride glasses", "design": {"Al": 16, "Mg": 0, "Sr": 0, "La": 14, "Y": 0, "Sc": 0, "Ta": 0, "Ti": 0, "nitrogen": 40}, "nominal_atomic_percent": {"Si": 27.54, "Al": 6.29, "La": 5.51, "O": 36.39, "N": 24.26}, "method": "One small cell of this glass, which a learned potential quenched from the melt. r²SCAN in the DFT code relaxed the atoms without spin, in a cell whose volume the potential had set, and HSE06 was run on the result. A gap lies between a cell's highest filled and lowest empty levels at Γ, so tail and defect states count. The formation energy is from the elements' crystals and O₂ and N₂ molecules, with no correction. The quench is many orders of magnitude faster than any real melt's, and the glass has no hydrogen or pores, so a deposited film may be denser or lighter. This composition may crystallise, unmix or lose nitrogen when it is really melted.", "check_against_measurements": "None of these values has been checked against measurements.", "atoms_in_the_cell": {"Al": 5, "La": 4, "N": 19, "O": 29, "Si": 22}, "shows_crystalline_order": false, "formation_energy_ev_per_atom": -2.253, "r2scan_gap_ev": 3.4, "hse06_gap_ev": 4.465, "relaxation": {"converged": true, "steps": 9, "energy_change_ev": -0.141, "largest_force_left_ev_per_angstrom": 0.05}, "structure_from_the_learned_potential": {"cubic_cell_side_angstrom": 10.059, "positions_angstrom": {"Al": [[5.943, 8.24, 6.3], [5.85, 6.556, 9.198], [8.329, 5.852, 0.935], [2.376, 1.813, 3.438], [1.782, 6.264, 3.651]], "La": [[1.177, 9.577, 1.349], [5.222, 9.784, 2.879], [0.136, 7.241, 7.078], [6.453, 1.825, 6.424]], "N": [[9.43, 7.498, 1.101], [1.937, 3.049, 1.846], [6.046, 2.82, 8.631], [7.405, 4.383, 7.029], [7.135, 5.325, 9.728], [3.159, 5.608, 4.741], [4.063, 6.594, 9.794], [7.181, 9.162, 1.603], [3.757, 3.01, 3.801], [8.811, 3.032, 9.174], [0.114, 4.912, 0.601], [5.286, 0.353, 9.882], [1.79, 3.181, 8.993], [10.057, 4.889, 7.583], [4.203, 2.701, 0.826], [9.13, 2.923, 5.458], [7.732, 6.42, 2.617], [2.048, 6.847, 1.874], [1.323, 7.307, 9.314]], "O": [[8.944, 5.662, 5.218], [4.327, 8.059, 5.524], [0.986, 1.407, 4.342], [3.623, 1.405, 7.777], [0.665, 4.997, 3.304], [9.242, 3.067, 2.601], [5.067, 4.121, 5.98], [6.641, 8.088, 9.213], [4.124, 5.157, 2.042], [5.672, 6.54, 7.37], [4.551, 7.79, 2.194], [2.661, 3.333, 6.28], [0.99, 1.501, 6.992], [7.975, 8.088, 6.343], [9.712, 1.115, 0.923], [7.031, 2.08, 0.942], [2.354, 0.822, 0.028], [6.554, 9.383, 4.933], [8.859, 8.656, 3.701], [5.52, 9.768, 7.265], [3.343, 8.9, 8.484], [7.283, 4.166, 3.924], [2.919, 0.317, 2.785], [9.082, 0.276, 5.768], [7.909, 0.362, 9.254], [6.448, 6.247, 5.077], [1.606, 7.508, 5.01], [2.751, 6.748, 7.233], [7.243, 1.631, 4.057]], "Si": [[0.458, 3.967, 2.103], [8.168, 9.153, 5.096], [0.081, 1.537, 5.647], [8.446, 1.646, 0.11], [3.725, 3.622, 2.194], [4.384, 0.057, 8.417], [2.538, 2.381, 0.288], [2.288, 2.356, 7.523], [8.247, 8.033, 2.25], [3.109, 7.037, 5.647], [6.795, 9.446, 10.035], [7.324, 3.929, 8.768], [2.924, 7.349, 8.776], [9.001, 4.411, 6.351], [5.627, 2.078, 0.025], [0.791, 6.627, 0.698], [6.12, 5.307, 6.389], [7.671, 5.72, 4.108], [3.739, 6.65, 1.435], [0.207, 3.983, 9.022], [8.245, 2.859, 3.89], [3.614, 4.059, 5.163]]}}, "structure_relaxed_by_dft": {"cubic_cell_side_angstrom": 10.059, "positions_angstrom": {"Al": [[5.956, 8.266, 6.303], [5.857, 6.58, 9.2], [8.352, 5.837, 0.939], [2.38, 1.813, 3.46], [1.853, 6.287, 3.627]], "La": [[1.094, 9.617, 1.551], [5.227, 9.774, 2.863], [0.165, 7.211, 7.075], [6.527, 1.861, 6.449]], "N": [[9.432, 7.495, 1.091], [1.927, 3.021, 1.848], [6.043, 2.83, 8.65], [7.411, 4.395, 7.046], [7.141, 5.352, 9.738], [3.208, 5.63, 4.744], [4.082, 6.635, 9.795], [7.175, 9.12, 1.563], [3.737, 3.031, 3.797], [8.788, 3.041, 9.178], [0.125, 4.923, 0.599], [5.294, 0.346, 9.856], [1.763, 3.123, 9.011], [0.02, 4.853, 7.577], [4.178, 2.669, 0.826], [9.102, 2.911, 5.458], [7.748, 6.411, 2.63], [2.054, 6.927, 1.851], [1.315, 7.272, 9.254]], "O": [[8.953, 5.634, 5.215], [4.341, 8.088, 5.536], [0.939, 1.414, 4.295], [3.581, 1.398, 7.825], [0.772, 4.986, 3.31], [9.216, 3.166, 2.603], [5.068, 4.111, 5.995], [6.626, 8.124, 9.124], [4.053, 5.155, 2.018], [5.651, 6.526, 7.37], [4.583, 7.749, 2.24], [2.668, 3.322, 6.277], [0.985, 1.505, 6.962], [7.997, 8.091, 6.328], [9.672, 1.175, 0.984], [7.001, 2.059, 0.953], [2.306, 0.741, 0.113], [6.566, 9.38, 4.913], [8.876, 8.668, 3.678], [5.518, 9.827, 7.231], [3.364, 8.877, 8.419], [7.234, 4.14, 3.952], [2.933, 0.311, 2.858], [9.096, 0.258, 5.758], [7.927, 0.37, 9.258], [6.448, 6.241, 5.087], [1.65, 7.53, 4.989], [2.744, 6.733, 7.218], [7.279, 1.598, 4.012]], "Si": [[0.48, 3.984, 2.108], [8.172, 9.147, 5.078], [0.066, 1.537, 5.625], [8.426, 1.653, 0.125], [3.682, 3.62, 2.17], [4.383, 0.049, 8.406], [2.509, 2.302, 0.314], [2.273, 2.355, 7.523], [8.247, 8.024, 2.236], [3.134, 7.056, 5.653], [6.806, 9.444, 10.001], [7.308, 3.953, 8.786], [2.933, 7.337, 8.76], [9.0, 4.399, 6.352], [5.609, 2.06, 0.03], [0.806, 6.664, 0.68], [6.117, 5.302, 6.393], [7.652, 5.696, 4.108], [3.741, 6.673, 1.425], [0.204, 3.966, 9.04], [8.226, 2.859, 3.871], [3.624, 4.073, 5.16]]}}, "run_times": ["a learned potential's quench at 7 K/ps in LAMMPS, 4 melts to a run, 4 runs (399 atoms): 4,618 to 5,769 s each on 4 vCPUs (AMD EPYC).", "a learned potential's quench of 6 small cells in LAMMPS (79 atoms): 244 s on 4 vCPUs (AMD EPYC).", "r²SCAN relaxation, 6 runs (79 to 81 atoms): 35 to 121 s each on 16 vCPUs (AMD EPYC, Intel Xeon).", "r²SCAN single point, 6 runs (79 to 81 atoms): 6 to 18 s each on 16 vCPUs (AMD EPYC, Intel Xeon).", "HSE06 single point, 6 runs (79 to 81 atoms): 13 to 30 s each on 16 vCPUs (AMD EPYC)."]}